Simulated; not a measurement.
{"formula": "V5S6", "space_group": "P-31c", "property": "magnetic ground state among collinear orders", "method": {"name": "r²SCAN", "program": "dft", "known_error": "On metals of V to Ni other than oxides and halides in our tests, it told rightly whether a magnet has a net moment or is an antiferromagnet in 82 of 96, made strong magnets' net moments 14% too large on average, and gave moments to 13 of 22 that have no magnetic order. Its competing phases and elements may have used one too. Put on one zero, their energies agreed within 0.13 meV per atom in nine of ten, but about one magnetic run in fifty ended in another state."}, "notes": ["The moments are spins alone, and a site's is that within a sphere whose radius is about 0.4 of its atom's shortest bond.", "A label such as V1 counts that element's sites, in the structure's order.", "The polarisation is averaged over about 0.1 eV.", "In our tests r²SCAN made most magnetic metals' net moments too large, a few by over half. A weak moment can be several times too large, and even a large one may not be real.", "Without a U, r²SCAN can turn an insulating sulfide or selenide with moments into a metal, as r²SCAN did GaV₄S₈ in our tests, though most such metals had no gap in HSE06 either.", "r²SCAN's large moments on V made several metals' volumes over 5% too large in our tests."], "caution": "Some of these results are doubtful; see the notes after them.", "values": {"magnetic_order": "ferrimagnetic", "kind_of_order_is_decided_in_this_method": false, "net_moment_μB_per_formula_unit": 2.0, "magnetisation_T": 0.13, "site_moments_μB": {"V1": [1.95, -2.12], "V2": 1.9, "V3": [1.86, -1.86], "V4": [1.9, -1.97]}, "spin_polarisation_at_fermi_level_percent": 76, "whole_band_gap_of_the_insulating_spin_eV": 0.53, "list_of_orders": [{"order": "spins opposed in half of the V1–V2 pairs at 2.86 Å, none of the V3–V4 pairs at 2.99 Å, all at 4.48 Å, half of the V2–V3 pairs at 4.56 Å, all of the V1–V4 pairs at 4.65 Å and all of the V2–V2 pairs at 5.71 Å", "energy_meV_per_magnetic_atom": -110}, {"order": "the ground state's order (spins opposed in half of the V1–V2 pairs at 2.86 Å, none of the V3–V4 pairs at 2.99 Å, all at 4.48 Å, half of the V2–V3 pairs at 4.56 Å, all of the V1–V4 pairs at 4.65 Å and none of the V2–V2 pairs at 5.71 Å)", "energy_meV_per_magnetic_atom": -110}, {"order": "spins opposed in 1/4 of the V1–V2 pairs at 2.86 Å, none of the V3–V4 pairs at 2.99 Å, half at 4.48 Å, 3/4 of the V2–V3 pairs at 4.56 Å, all of the V1–V4 pairs at 4.65 Å and half of the V2–V2 pairs at 5.71 Å", "energy_meV_per_magnetic_atom": -103}, {"order": "spins opposed in all of the V1–V2 pairs at 2.86 Å, half of the V3–V4 pairs at 2.99 Å, half at 4.48 Å, none of the V2–V3 pairs at 4.56 Å, half of the V1–V4 pairs at 4.65 Å and none of the V2–V2 pairs at 5.71 Å", "energy_meV_per_magnetic_atom": -83}, {"order": "parallel spins", "energy_meV_per_magnetic_atom": 0}]}, "structure": {"cell": {"a": 5.998, "c": 11.537}, "sites": [["V", "2a", 0, 0, 0.25], ["V", "2b", 0, 0, 0], ["V", "2c", "1/3", "2/3", 0.25], ["V", "4f", "1/3", "2/3", 0.5058], ["S", "12i", 0.0041, 0.336, 0.124]], "relaxed_in": "r²SCAN", "starting_structure": "a guess, made by putting other elements into another crystal's structure, and relaxing or resizing it with learned potentials"}, "ground_state": {"method": "r²SCAN", "program": "dft", "energy_above_hull_meV_per_atom": 0}, "notes_on_the_results": {"notes": ["By their coarse meshes of k-points, the list's energies can be several meV off.", "The magnetic order is undecided, since the lowest states are too close to rank with confidence. One of them has opposed spins and no net moment, and the values are for another. Spins are opposed in half of the V1–V2 pairs at 2.88 Å and in none of the V3–V4 pairs at 2.95 Å.", "This is the lowest state found from 91 collinear starts. The list's distances and energies, per V, are from rougher runs with fewer k-points, on the structure relaxed from parallel spins. With the two compared states relaxed and with the full k-points, this state lies 139 meV per V below parallel spins. The order that is lowest in the list ends 0.6 meV per V above this one. The list leaves out further states, from −102 up.", "By our own fit to the orders' energies, the couplings compete. So a non-collinear order, which this search leaves out, may be lower.", "In its magnetic order, a distortion shifts atoms by up to 0.01 Å, which is averaged out in the structure that is given.", "It is a half-metal, with its gap in the minority spin. The polarisation's average reaches an edge of that gap, so the polarisation isn't a half-metal's 100% in the other spin, and the crystal may only be near one."]}}